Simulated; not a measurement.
{"property": "nucleation of a metal on a surface: a small cluster, flat against heaped", "metal": "W", "atoms": 6, "substrate": "W(110)", "series": ["W clusters on W(110), by the number of atoms", "Clusters of 6 atoms on W(110), by the metal", "Clusters of 6 W atoms, by the substrate"], "slab": "The slab was cut from the bulk crystal, and its lowest 48 atoms are held. Its cell has 96 atoms.", "method": "Plane-wave PAW DFT, with a dipole correction, a 3×3 k-mesh and 0.15 eV of Gaussian smearing, from which the energies are extrapolated to none. r²SCAN+rVV10 (cutoff 450 eV) chose the structures. RPBE (420 eV) and PBEsol (420 eV) relaxed those again wherever they give a value, with no wider search. Each of these has its own lattice constant. In the DFT code each final energy had a search for lower electronic states with collinear spins, which doesn't try every magnetic order. There is no spin–orbit, zero-point or thermal term, and no vibrations were calculated. The free atom is in each method's lowest state, which needn't be the real atom's.", "search": "The learned potentials PET-MAD-S v1.6.0 and PET-OMat-S v1.0.0 (with D3) relaxed 200 random, grown and altered starts, and any that split or came within 4.3 Å of its periodic image was dropped. r²SCAN+rVV10 at 450 eV on a 2×2 k-mesh shifted off Γ began to relax 11 of their low structures, and went on with 2, of which 2 had the full settings. A potential also chose some of the relaxations' steps, but every structure here ends on DFT's own forces (at most 0.06 eV/Å, or 0.08 in the other relaxed methods).", "definitions": "A cluster is heaped if an atom sits on top of others, or stands over 1.2 Å above one and clearly further from the slab, so an upright one counts. Any other is called flat, and can be tilted, puckered or even three-dimensional. Either may be a saddle. One under which a bond of the slab has parted counts apart, as reacted. Reactions, alloying and defects weren't searched for. But for their difference, the energies are of the lower of flat and heaped, and a positive binding is a gain.", "known_errors": "This method missed our own marks against measurements. In r²SCAN+rVV10, dimers' binding on metals had a median error of 47% (0.09 eV; always guessing the measured median gives 34%), too strong in 6 of 14, with the right sign in 10 of 11 changes over 0.1 eV. Lone atoms' binding, nearly all on metals, had a median error of 26% (0.53 eV; always guessing the measured median gives 15%), too strong in 21 of 26, with the right sign in 48 of 62 changes over 0.1 eV. Whether the flat cluster of six is the lower gave the observed wetting in 50 of 59 pairs, and wrongly said 'wets' in 9 and 'does not wet' in 0, while guessing that metals alone are wetted gets 50. No nitride, silica or passivated face was among these. A search of twice the effort from another seed, on 25 random pairs of this sort, ended over 0.1 eV lower for 8 of 129 structures and as much higher for 1 (by at most 1.2 eV, or 11% of that one's binding against free atoms). It found 6 forms that the first hadn't, and missed 3. With a denser mesh (and a metal one layer thicker) or a wider sheet, the binding per atom of 12 clusters of four against free atoms moved by at most 0.09 eV (2%). Heaped less flat moved by at most 0.11 eV (10% of its mean size), but for one case whose new search missed the lowest heap, by 2.0 eV.", "energies_eV": {"heaped less flat, for the whole cluster (positive if flat is lower)": {"r²SCAN+rVV10": 2.07, "RPBE": 1.69, "PBEsol": 2.03}, "binding per atom, against lone adatoms": {"r²SCAN+rVV10": 0.53, "RPBE": 0.45, "PBEsol": 0.62}, "binding of the last atom, against a lone adatom": {"r²SCAN+rVV10": 1.06, "RPBE": 0.89, "PBEsol": 1.19}, "energy per atom over the bulk metal": {"r²SCAN+rVV10": 0.92, "RPBE": 0.78, "PBEsol": 0.9}, "binding per atom, against free atoms": {"r²SCAN+rVV10": 7.43, "RPBE": 6.88, "PBEsol": 8.25}, "binding against two clusters, of 4 and 2 atoms": {"r²SCAN+rVV10": 1.25, "RPBE": 1.06, "PBEsol": 1.36}, "binding against two clusters, of 3 and 3 atoms": {"r²SCAN+rVV10": 1.85, "RPBE": 1.5, "PBEsol": 1.94}}, "agreement_on_the_sign": {"heaped less flat, for the whole cluster (positive if flat is lower)": "all 3 methods agree", "binding per atom, against lone adatoms": "all 3 methods agree"}, "structures_in_r²SCAN+rVV10": {"surface_cell_ang": [[10.95, -7.74], [7.3, 10.33]], "flat": {"shape": "planar", "raised_atoms": 0, "distances_between_neighbours_ang": [2.55, 2.55, 2.57, 2.65, 2.65, 2.67, 2.67, 3.0, 3.0], "each_atom's_nearest_in_the_slab_ang": ["W 2.59, W 2.65", "W 2.54, W 2.57", "W 2.53, W 2.64", "W 2.59, W 2.65", "W 2.54, W 2.57", "W 2.53, W 2.64"], "heights_over_the_clean_slab's_highest_atom_but_H_ang": [2.11, 2.1, 2.05, 2.11, 2.09, 2.05], "largest_move_of_a_slab_atom_but_H_ang": 0.11, "bader_charge_e": -0.7, "atoms'_Hirshfeld_moments_muB": [0.2, 0.1, 0.2, 0.2, 0.1, 0.2], "moment_of_the_cell_muB": 1.2, "work_function_eV": 4.31, "binding_within_the_cluster_lifted_off_and_frozen_eV": 18.18, "binding_of_that_frozen_cluster_to_the_slab_eV": 26.42, "distance_to_its_periodic_image_ang": 7.2, "atoms_from_its_middle_ang": ["W -0.45 1.20 0.03", "W -3.10 1.18 0.01", "W -2.22 -1.21 -0.04", "W 0.45 -1.20 0.03", "W 3.10 -1.18 0.01", "W 2.22 1.21 -0.04"], "nearest_slab_atoms_ang": ["W 1.36 0.00 -2.08", "W -1.36 0.00 -2.08", "W 4.13 0.00 -2.00", "W -4.13 0.00 -2.00", "W 2.28 -2.58 -1.98", "W -2.28 2.58 -1.98", "W 3.21 2.59 -2.06", "W -3.21 -2.58 -2.06", "W 0.47 2.62 -2.02", "W -0.47 -2.62 -2.02", "W 5.03 -2.60 -2.02", "W -5.03 2.60 -2.02"]}, "heaped": {"shape": "three-dimensional", "raised_atoms": 1, "distances_between_neighbours_ang": [2.41, 2.41, 2.55, 2.59, 2.6, 2.63, 2.82, 2.85, 2.95, 3.24], "each_atom's_nearest_in_the_slab_ang": ["W 2.55, W 2.71", "W 3.95", "W 2.59, W 2.65, W 2.94", "W 2.56, W 2.73", "W 2.55, W 2.57", "W 2.47, W 2.52"], "heights_over_the_clean_slab's_highest_atom_but_H_ang": [2.06, 3.89, 2.16, 2.08, 2.11, 1.98], "largest_move_of_a_slab_atom_but_H_ang": 0.15, "bader_charge_e": -0.29, "atoms'_Hirshfeld_moments_muB": [0.0, 0.0, 0.0, 0.0, 0.0, 0.0], "moment_of_the_cell_muB": 0.0, "work_function_eV": 4.11, "binding_within_the_cluster_lifted_off_and_frozen_eV": 18.52, "binding_of_that_frozen_cluster_to_the_slab_eV": 24.01, "distance_to_its_periodic_image_ang": 6.9, "atoms_from_its_middle_ang": ["W -0.01 1.50 -0.32", "W -0.42 -0.01 1.51", "W 1.11 -1.09 -0.22", "W -1.74 -0.90 -0.30", "W -2.64 1.53 -0.27", "W 3.70 -1.04 -0.40"], "nearest_slab_atoms_ang": ["W 2.78 -2.31 -2.31", "W 4.58 0.31 -2.34", "W -0.87 0.29 -2.40", "W -3.64 0.31 -2.28", "W -1.80 2.89 -2.28", "W 1.88 0.34 -2.24", "W 0.01 -2.31 -2.30", "W 0.97 2.94 -2.40", "W -2.75 -2.33 -2.39", "W 5.50 -2.29 -2.28", "W -4.52 2.88 -2.29"]}}, "lone_adatom": {"binding_against_the_free_atom_eV": {"r²SCAN+rVV10": 6.9, "RPBE": 6.43, "PBEsol": 7.63}, "in_r²SCAN+rVV10": {"each_atom's_nearest_in_the_slab_ang": ["W 2.45, W 2.45, W 2.78, W 2.79"], "heights_over_the_clean_slab's_highest_atom_but_H_ang": [1.83], "largest_move_of_a_slab_atom_but_H_ang": 0.13, "bader_charge_e": -0.21, "atoms'_Hirshfeld_moments_muB": [0.0], "moment_of_the_cell_muB": 0.0, "work_function_eV": 4.61}}, "free_atom's_unpaired_electrons": {"r²SCAN+rVV10": 6.0, "RPBE": 6.0, "PBEsol": 6.0}, "bulk_metal_cohesive_energy_eV": {"r²SCAN+rVV10": 8.35, "RPBE": 7.65, "PBEsol": 9.14}, "clean_slab_in_r²SCAN+rVV10": {"work_function_eV": 4.98}, "other_runs": "Those of the lone adatom, the clean slab and the other references are in this pair's record of two atoms, and each smaller cluster's in its own.", "run_times": ["search for a cluster's structures on the learned potential PET-MAD-S v1.6.0 (102 atoms): 474 s on 8 vCPUs (AMD EPYC).", "search for a cluster's structures on the learned potential PET-OMat-S v1.0.0 (102 atoms): 484 s on 8 vCPUs (AMD EPYC).", "r²SCAN+rVV10 points of a first look at a cluster (first steps chosen on PET-MAD-S v1.6.0, corrected to them), in the DFT code, 7 runs (102 atoms): 301 to 575 s each on 16 vCPUs (AMD EPYC).", "r²SCAN+rVV10 points of a first look at a cluster (first steps chosen on PET-OMat-S v1.0.0, corrected to them), in the DFT code, 4 runs (102 atoms): 391 to 844 s each on 16 vCPUs (AMD EPYC).", "r²SCAN+rVV10 points that relax a cluster (first steps chosen on PET-MAD-S v1.6.0, corrected to them), in the DFT code (102 atoms): 343 s on 16 vCPUs (AMD EPYC).", "r²SCAN+rVV10 points that relax a cluster, with the search for lower states (first steps chosen on PET-MAD-S v1.6.0, corrected to them), in the DFT code, 2 runs (102 atoms): 789 to 1,176 s each on 32 vCPUs (AMD EPYC).", "RPBE points that relax a cluster, with the search for lower states (first steps chosen on PET-MAD-S v1.6.0, corrected to them), in the DFT code, 2 runs (102 atoms): 336 to 575 s each on 32 vCPUs (AMD EPYC).", "PBEsol points that relax a cluster, with the search for lower states (first steps chosen on PET-MAD-S v1.6.0, corrected to them), in the DFT code, 2 runs (102 atoms): 250 to 459 s each on 32 vCPUs (AMD EPYC).", "r²SCAN+rVV10 single points of a cluster lifted off its slab, with the search for lower states, in the DFT code, 2 runs (6 atoms): 387 to 507 s each on 8 vCPUs (AMD EPYC)."]}